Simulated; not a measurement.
{"material": "amorphous Ge₂₆Te₇₄", "family": "chalcogenide glasses", "design": {"Ge": 26, "As": 0, "Sb": 0, "Si": 0, "Ga": 0, "chalcogens": {"Te": 100}}, "nominal_atomic_percent": {"Ge": 26, "Te": 74.0}, "method": "One small cell of this glass, which a learned potential quenched from the melt. r²SCAN-D3 in the DFT code relaxed the atoms without spin, in a cell whose volume the potential had set, and HSE06 was run on the result. A gap lies between a cell's highest filled and lowest empty levels at Γ. The gap without tail states leaves about four orbitals per hundred atoms out of each band. The formation energy is from the elements' crystals, with no correction. The quench is many orders of magnitude faster than any real melt's, and the glass has no hydrogen or pores, so a deposited film may be denser or lighter. This composition may crystallise or unmix when it is really melted. In tests r²SCAN-D3 lowered the potential's resting cells by 20 to 75 meV/atom, so the potential's structures are approximate.", "check_against_measurements": "None of these values has been checked against measurements.", "atoms_in_the_cell": {"Ge": 21, "Te": 60}, "shows_crystalline_order": false, "formation_energy_ev_per_atom": 0.078, "r2scan_gap_ev": 0.559, "r2scan_gap_without_tail_states_ev": 0.914, "hse06_gap_ev": 0.851, "hse06_gap_without_tail_states_ev": 1.228, "relaxation": {"converged": true, "steps": 25, "energy_change_ev": -3.525, "largest_force_left_ev_per_angstrom": 0.061}, "structure_from_the_learned_potential": {"cubic_cell_side_angstrom": 14.215, "positions_angstrom": {"Ge": [[1.336, 4.126, 1.382], [2.109, 12.277, 6.46], [12.076, 5.46, 2.863], [10.413, 8.736, 2.714], [0.879, 0.85, 13.444], [1.271, 4.694, 8.494], [13.913, 8.568, 1.552], [6.764, 8.841, 3.668], [10.364, 7.73, 5.074], [10.263, 2.311, 14.029], [8.012, 1.283, 5.39], [0.784, 1.583, 6.354], [3.523, 10.352, 10.038], [1.297, 13.451, 10.07], [12.661, 6.625, 10.518], [13.23, 6.811, 13.946], [7.878, 0.588, 1.451], [2.814, 1.29, 9.48], [5.631, 5.229, 9.024], [0.585, 11.428, 13.455], [8.676, 12.031, 4.183]], "Te": [[3.338, 1.707, 6.909], [1.25, 3.092, 10.561], [5.196, 1.586, 10.524], [5.875, 6.663, 2.62], [10.429, 2.868, 10.052], [4.441, 10.034, 12.478], [0.478, 0.852, 3.868], [7.882, 8.149, 5.998], [2.922, 2.22, 0.584], [5.076, 7.358, 12.74], [4.516, 2.737, 3.179], [14.023, 7.043, 3.679], [12.595, 8.652, 12.16], [5.147, 4.221, 11.387], [13.045, 3.278, 1.758], [8.716, 10.07, 12.706], [11.492, 11.124, 9.626], [4.054, 8.653, 8.117], [11.81, 8.498, 7.141], [4.764, 12.574, 6.862], [8.824, 10.365, 9.926], [7.884, 7.451, 12.938], [14.157, 13.606, 7.56], [4.6, 10.252, 4.049], [12.166, 10.475, 1.916], [10.636, 6.523, 8.914], [13.099, 10.562, 5.524], [2.437, 4.474, 3.782], [3.488, 7.658, 3.663], [10.504, 6.656, 1.061], [4.391, 12.914, 0.973], [1.849, 9.951, 1.106], [1.412, 9.746, 6.324], [0.716, 7.08, 9.33], [1.695, 6.127, 13.968], [7.763, 4.118, 7.961], [8.181, 3.151, 1.338], [4.927, 12.541, 9.58], [8.299, 10.304, 2.061], [11.559, 12.539, 12.029], [3.621, 5.027, 7.286], [6.391, 14.048, 13.67], [0.944, 10.744, 10.057], [2.282, 12.995, 3.934], [6.683, 13.854, 3.702], [2.693, 13.12, 12.716], [10.444, 1.676, 4.477], [10.663, 0.654, 8.368], [8.718, 1.674, 11.849], [10.267, 13.98, 0.806], [12.531, 4.71, 12.263], [6.56, 3.456, 5.521], [8.065, 0.008, 7.724], [13.905, 13.389, 0.891], [13.669, 3.757, 6.851], [8.258, 10.957, 6.55], [13.286, 0.389, 11.215], [10.468, 5.117, 4.881], [6.364, 7.744, 9.366], [11.054, 13.169, 4.421]]}}, "structure_relaxed_by_dft": {"cubic_cell_side_angstrom": 14.215, "positions_angstrom": {"Ge": [[1.537, 4.341, 1.449], [2.327, 11.927, 6.392], [12.063, 5.347, 2.854], [10.417, 8.471, 2.651], [0.906, 0.97, 13.757], [1.344, 4.496, 8.614], [13.747, 8.469, 1.463], [6.612, 8.72, 3.691], [10.506, 7.666, 5.106], [9.798, 3.251, 13.909], [7.975, 1.561, 5.131], [1.128, 1.284, 6.416], [3.876, 10.284, 10.617], [1.336, 13.523, 9.916], [12.443, 6.662, 10.495], [13.705, 6.916, 13.672], [7.569, 0.955, 0.933], [3.079, 1.154, 9.704], [5.59, 5.123, 8.969], [0.381, 11.54, 13.782], [8.233, 12.237, 3.834]], "Te": [[3.612, 1.281, 7.175], [1.48, 2.994, 10.762], [5.436, 1.501, 10.802], [5.652, 6.521, 2.784], [10.741, 2.894, 9.409], [4.729, 9.88, 13.114], [0.554, 0.912, 3.932], [7.93, 8.192, 5.957], [3.106, 2.286, 0.926], [5.527, 7.334, 13.087], [4.446, 2.711, 3.506], [13.653, 7.212, 3.734], [12.871, 8.739, 12.027], [5.042, 4.176, 11.334], [13.268, 3.38, 1.556], [8.693, 10.179, 12.547], [11.579, 11.03, 9.598], [3.565, 8.074, 9.288], [11.677, 8.75, 7.231], [5.037, 11.424, 6.795], [8.772, 10.915, 9.888], [8.366, 7.508, 12.65], [0.142, 13.299, 7.565], [4.686, 10.398, 3.87], [11.873, 10.269, 1.488], [10.325, 6.59, 9.086], [13.098, 10.619, 5.523], [2.235, 4.853, 3.955], [3.29, 7.517, 3.955], [10.296, 6.295, 1.185], [4.247, 13.011, 1.167], [1.688, 9.815, 1.228], [1.295, 9.501, 6.249], [0.335, 6.86, 8.898], [2.024, 6.108, 13.828], [7.739, 4.008, 7.951], [7.121, 3.403, 0.369], [5.429, 12.109, 9.616], [8.303, 9.973, 2.145], [11.807, 12.639, 11.909], [3.535, 5.195, 7.299], [6.61, 13.063, 13.966], [1.297, 10.955, 10.357], [1.746, 12.58, 3.871], [6.313, 0.419, 3.363], [2.573, 13.07, 13.107], [10.417, 1.643, 4.235], [10.452, 0.281, 8.486], [8.799, 3.082, 11.39], [10.043, 0.582, 0.453], [12.636, 4.849, 12.377], [6.862, 3.964, 5.311], [7.929, 0.101, 7.384], [13.637, 13.659, 1.11], [13.923, 3.394, 6.932], [8.284, 11.029, 6.341], [13.501, 0.548, 11.153], [10.877, 5.005, 5.184], [6.318, 7.61, 9.178], [10.782, 13.082, 4.154]]}}, "run_times": ["a learned potential's quench at 0.5 K/ps in LAMMPS, 4 melts to a run, 4 runs (400 atoms): 6,241 to 7,500 s each on 4 vCPUs (AMD EPYC).", "a learned potential's quench of 6 small cells in LAMMPS (81 atoms): 251 s on 4 vCPUs (AMD EPYC).", "r²SCAN-D3 relaxation, 6 runs (80 to 81 atoms): 329 to 722 s each on 16 vCPUs (AMD EPYC, Intel Xeon).", "r²SCAN-D3 single point, 6 runs (80 to 81 atoms): 10 to 16 s each on 16 vCPUs (AMD EPYC).", "HSE06 single point, 6 runs (80 to 81 atoms): 29 to 68 s each on 16 vCPUs (AMD EPYC, Intel Xeon)."]}